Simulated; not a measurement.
{"formula": "RaNiH6", "space_group": "R-3m", "property": "Bader charges", "method": {"name": "r²SCAN, with Bader's analysis of the density", "program": "our DFT code", "known_error": "In our tests on over 100 crystals, our DFT code's and VASP's mean charges of an element differed by 0.01 e in the median, and by about 0.3 e at most, in perchlorates, where our DFT code's match a calculation with all the electrons."}, "notes": ["A Bader charge is not an oxidation state: in a salt it's usually smaller, and in an alloy it also counts how the atoms share the space.", "Our own script averages the atoms' charges, and gives any maximum of the density on a bond between two like atoms of a non-metal or metalloid to those atoms.", "The values leave out spin–orbit coupling.", "The remaining notes are on the crystal's structure and ground state.", "Nearly all the compounds of Ra from which the hull is built are copies of like elements' compounds, so a missing competing phase is likelier than usual.", "The gap in r²SCAN is typically 20 to 30% too narrow, by our tests."], "values": {"mean_charges_e": {"Ra": 1.6, "Ni": 0.37, "H": -0.33}, "mean_basin_volumes_Å3": {"Ra": 30.2, "Ni": 11.9, "H": 8.8}}, "structure": {"cell": {"a": 5.12, "c": 12.548}, "sites": [["Ra", "3a", 0, 0, 0], ["Ni", "3b", 0, 0, 0.5], ["H", "18h", 0.1392, 0.8608, 0.4337]], "relaxed_in": "r²SCAN", "starting_structure": "a guess, made by putting other elements into another crystal's structure, with its cell estimated from like compounds, by learned potentials and a fit to DFT's volumes"}, "ground_state": {"method": "r²SCAN", "program": "our DFT code", "energy_above_hull_meV_per_atom": 0, "magnetic_order": "none"}, "run_times": {"this_property": ["Our DFT code, r²SCAN single point with Bader charges (8 atoms, 432 k-points): 9 s on 4 vCPUs (Intel Xeon)."]}}